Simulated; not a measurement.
{"formula": "Mn2Pd9Al", "space_group": "P4/mmm", "property": "Bader charges", "method": {"name": "r²SCAN, with Bader's analysis of the density", "program": "our DFT code", "known_error": "In our tests on over 100 crystals, our DFT code's and VASP's mean charges of an element differed by 0.01 e in the median, and by about 0.3 e at most, in perchlorates, where our DFT code's match a calculation with all the electrons."}, "notes": ["Sites are numbered by element in the order of the structure's list, and are given only where an element's atoms differ by 0.05 e or more.", "A Bader charge is not an oxidation state: in a salt it's usually smaller, and in an alloy it also counts how the atoms share the space.", "Our own script averages the atoms' charges, and gives any maximum of the density on a bond between two like atoms of a non-metal or metalloid to those atoms.", "Electrons between the atoms, as in an electride, count as an atom's unless the density has a maximum there.", "The remaining notes are on the crystal's structure and ground state.", "r²SCAN can give a metal moments that are too large, or that the real one lacks, and can choose the wrong order."], "caution": "The crystal's structure or ground state is in some doubt; see the notes after the results.", "values": {"mean_charges_e": {"Mn": 0.97, "Pd": -0.41, "Al": 1.77}, "charges_of_unlike_sites_e": {"Pd1": -0.51, "Pd2": -0.32, "Pd3": -0.33, "Pd4": -0.47}, "mean_basin_volumes_Å3": {"Mn": 10.8, "Pd": 16.4, "Al": 7.1}}, "structure": {"cell": {"a": 3.901, "c": 11.601}, "sites": [["Mn", "2g", 0, 0, 0.3318], ["Pd", "1c", 0.5, 0.5, 0], ["Pd", "2e", 0, 0.5, 0.5], ["Pd", "2h", 0.5, 0.5, 0.332], ["Pd", "4i", 0, 0.5, 0.1632], ["Al", "1a", 0, 0, 0]], "relaxed_in": "r²SCAN", "starting_structure": "a guess, made by putting other elements into a known structure and scaling its cell"}, "ground_state": {"method": "r²SCAN", "program": "our DFT code", "energy_above_hull_meV_per_atom": 17, "magnetic_order": "antiferromagnetic", "kind_of_order_is_decided_in_this_method": false}, "notes_on_the_results": {"notes": ["The remaining notes are on the crystal's structure and ground state.", "The magnetic order is undecided, since the lowest states are too close to rank with confidence."]}, "run_times": {"this_property": ["Our DFT code, r²SCAN single point with Bader charges (24 atoms, 324 k-points, spin-polarised): 36 s on 16 vCPUs (AMD EPYC)."]}}